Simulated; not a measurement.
{"series": "Adsorption of compounds of Mo on hydroxylated rutile SnO₂(110), with 4.7 terminal OH and 4.7 bridging OH per nm²", "what_changes": "the ligands", "about": "These values are gathered from the members' own records, and the series may have further members that aren't given here. A pair of members is compared in the methods that have both. The methods disagree on it if two put it in opposite orders, each by more than any stated margin, and it's otherwise too close to tell if one is within that margin. Signs are counted likewise. A percentage is null where the mean size is within the margin. Agreement between methods doesn't show that they're right.", "quantities": [{"quantity": "adsorption energy, in eV", "methods_and_checks": ["Plane-wave PAW DFT, with one adsorbate in a periodic slab's cell. A learned potential proposed the poses, r²SCAN+rVV10 relaxed the best, and the other functionals took its lowest structure, which they relaxed again on metals and left as it was elsewhere, so another form may be lower in them. Each value is for the lowest structure found in which the adsorbate stays whole, counted from the clean slab and the free adsorbate, and is negative for binding. A member that reacted in every start, or in effect in its lowest structure, is missing. Reactions weren't searched for and no barrier was calculated, so a member with no remark on a lower product may be only metastable too. Members can also differ in their cell, as each one's coverage shows, and unlike surfaces in their slab's thickness and in how fully they're ended."], "members": [{"member": "MoO2Cl2", "note": "0.8 per nm²; Mo bonded to the surface's O at 2.22 Å, hydrogen-bonded; its class is unchecked against measurements", "r²SCAN+rVV10": -1.0, "rev-vdW-DF2": -0.6, "RPBE-D3": -0.47, "HSE06-D3": -1.1, "ωB97M-V": -1.05}, {"member": "MoCl5", "note": "0.8 per nm²; Mo bonded to the surface's O at 1.79 Å, hydrogen-bonded, with 1 O–H bond of the slab opened; its class is unchecked against measurements; its own record has a doubt", "r²SCAN+rVV10": -2.03, "rev-vdW-DF2": -1.68, "RPBE-D3": -1.62, "HSE06-D3": -2.31}, {"member": "MoF6", "note": "0.8 per nm²; Mo bonded to the surface's O at 1.78 Å, hydrogen-bonded, with 1 O–H bond of the slab opened; its class is unchecked against measurements", "r²SCAN+rVV10": -1.28, "rev-vdW-DF2": -0.85, "RPBE-D3": -0.49, "HSE06-D3": -1.28, "ωB97M-V": -1.29}, {"member": "Mo(CO)6", "note": "0.8 per nm²; no bond to the surface; its class is unchecked against measurements", "r²SCAN+rVV10": -0.45, "rev-vdW-DF2": -0.33, "RPBE-D3": -0.39, "HSE06-D3": -0.54, "ωB97M-V": -0.46}], "agreement": {"margin": 0.05, "all methods": {"on_each_member's_sign": {"agree": 4, "disagree": 0}, "on_each_pair's_order": {"agree": 5, "disagree": 0, "too_close_to_tell": 1}}, "rev-vdW-DF2 against r²SCAN+rVV10": {"on_each_member's_sign": {"agree": 4, "disagree": 0}, "on_each_pair's_order": {"agree": 6, "disagree": 0}, "mean_difference": 0.325, "mean_absolute_difference_as_percent_of_the_mean_size": 27.3, "mean_absolute_difference_in_changes_between_members_as_percent_of_their_mean_size": 19.5}, "RPBE-D3 against r²SCAN+rVV10": {"on_each_member's_sign": {"agree": 4, "disagree": 0}, "on_each_pair's_order": {"agree": 5, "disagree": 0, "too_close_to_tell": 1}, "mean_difference": 0.447, "mean_absolute_difference_as_percent_of_the_mean_size": 37.6, "mean_absolute_difference_in_changes_between_members_as_percent_of_their_mean_size": 46.0}, "HSE06-D3 against r²SCAN+rVV10": {"on_each_member's_sign": {"agree": 4, "disagree": 0}, "on_each_pair's_order": {"agree": 6, "disagree": 0}, "mean_difference": -0.118, "mean_absolute_difference_as_percent_of_the_mean_size": 9.9, "mean_absolute_difference_in_changes_between_members_as_percent_of_their_mean_size": 16.9}, "ωB97M-V against r²SCAN+rVV10": {"on_each_member's_sign": {"agree": 3, "disagree": 0}, "on_each_pair's_order": {"agree": 3, "disagree": 0}, "mean_difference": -0.0233, "mean_absolute_difference_as_percent_of_the_mean_size": 2.6, "mean_absolute_difference_in_changes_between_members_as_percent_of_their_mean_size": 4.8}}}]}